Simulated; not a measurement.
{"title": "Diffusion of Pt through ordered Ti₂CN, as an interstitial", "series": ["Guests in ordered Ti₂CN, between the sites", "Pt in conducting nitrides, between the sites"], "method": "Plane-wave PAW DFT in our DFT code, in a neutral periodic cell of the ideal crystal, of fixed size, at 0 K, with no zero-point energy or spin–orbit coupling. The learned potential PET-OMat-S 1.0 proposed starting structures, and gives none of the values. r²SCAN relaxed them with quicker settings: a 2×2×2 k-mesh, a smearing of 0.2 eV, coarser grids, larger cores for a host's late metals, and plane waves that fade out around 390 eV. r²SCAN's energies are single points at those structures, on a 6×6×6 mesh (interpolated from a coarser one) with that cutoff at 570 eV and a search for lower electronic and magnetic states, and are extrapolated from a smearing of 0.1 eV to none. PBEsol, RPBE and optB86b-vdW gave single points on the coarse mesh, with spin only where r²SCAN has moments and with those structures stretched to each one's own lattice, and take r²SCAN's correction for the mesh.", "search": "The potential found 41 forms and tried 159 paths between them. r²SCAN then made 41 relaxations, screened the saddles that could matter by single points, and made 23 climbing-image elastic bands, from bent starts. No saddle's vibrations were calculated. The search lets the guest push out a host atom that stays near, but adds no other defect to the ideal crystal. This is diffusion through the perfect lattice, while in a real film grain boundaries are often much faster.", "definitions": "The migration barrier is the highest saddle of the lowest path found on which the guest can travel without end, over the defect's lowest form. The highest saddle over the guest's own element is the solution energy plus the barrier. The guest comes from face-centred cubic Pt. The host's formation energy takes its carbon from diamond. A relaxation volume is by how much the defect would swell the crystal at a fixed shape (which the bulk modulus also assumes), and directions are on the conventional cell's three axes.", "known_errors": "Interstitials' barriers in compounds haven't been checked against measurements. In tests, a final mesh 1.6 times as dense moved 9 barriers by 0.01 eV on average (0.4% of their size, and 0.03 eV at most), and 21 vacancies' formation energies by 0.03 eV on average (1.4% of their size, and 0.13 eV at most). Cells of twice the size moved 14 barriers by 0.09 eV on average (3.0% of their size, and 0.39 eV at most), and 12 vacancies' formation energies by 0.07 eV on average (2.3% of their size, and 0.29 eV at most). VASP in our DFT code's place moved 7 barriers by 0.01 eV on average (0.3% of their size, and 0.02 eV at most), and 4 vacancies' formation energies by 0.01 eV on average (0.3% of their size, and 0.02 eV at most). The search can miss a lower path or form. Of 53 routes that a test searched again, twice as hard and with other potentials, 4 ended with a saddle or a resting form over 0.1 eV lower, and 2 with one that much higher, by up to 23% of the barrier. ", "host": {"name": "ordered Ti₂CN", "structure": "rock salt with C and N in the γ-LiFeO₂ order, as a model of the random alloy", "space_group": "I4_1/amd (141)", "r²SCAN lattice constants, Å": [4.272, 4.272, 8.582], "r²SCAN bulk modulus, GPa": 280, "supercell": "128 sites, at least 12.08 Å from their images", "formation energy, eV per atom": {"r²SCAN": -1.54, "PBEsol": -1.47, "RPBE": -1.24, "optB86b-vdW": -1.49}, "r²SCAN mean Bader charges, e": {"Ti": 1.83, "C": -1.9, "N": -1.76}}, "values": {"migration barrier, eV": {"r²SCAN": 1.38, "PBEsol": 1.38, "RPBE": 1.41, "optB86b-vdW": 1.45}, "solution energy, eV": {"r²SCAN": 9.2, "PBEsol": 9.22, "RPBE": 8.56, "optB86b-vdW": 9.02}, "highest saddle over the guest's own element, eV": {"r²SCAN": 10.58, "PBEsol": 10.6, "RPBE": 9.97, "optB86b-vdW": 10.47}, "directions": "That barrier is for travel along [1 0 0] or any equivalent.", "migration barrier in all three dimensions, eV": {"r²SCAN": 1.75, "PBEsol": 1.56, "RPBE": 1.66, "optB86b-vdW": 1.63}, "with the guest never resting on a host atom's site": {"lowest such form over the lowest of all, eV": {"r²SCAN": 0.92, "PBEsol": 1.02, "RPBE": 0.95, "optB86b-vdW": 1.08}, "migration barrier from that form, eV": {"r²SCAN": 0.46, "PBEsol": 0.36, "RPBE": 0.47, "optB86b-vdW": 0.38}}, "agreement": "r²SCAN, PBEsol, RPBE and optB86b-vdW put the migration barrier from 1.38 to 1.45 eV, a spread of 5% of r²SCAN's value."}, "rates": {"about": "Each is log₁₀ of a rate in s⁻¹, as ν exp(−E/kT) with that functional's energy. ν is 2.4 THz, the frequency in a sine-shaped well of the limiting hop's r²SCAN height, length and mass. That leaves out the entropy and the number of equivalent hops, which can add two or more decades, and an error of 0.1 eV is 0.75 decades at 400 °C.", "one interstitial's passages over the highest saddle": {"100 °C": {"r²SCAN": -6.3, "PBEsol": -6.3, "RPBE": -6.7, "optB86b-vdW": -7.3}, "400 °C": {"r²SCAN": 2.0, "PBEsol": 2.0, "RPBE": 1.8, "optB86b-vdW": 1.5}, "800 °C": {"r²SCAN": 5.9, "PBEsol": 5.9, "RPBE": 5.7, "optB86b-vdW": 5.6}}}, "the lowest form, in r²SCAN": {"form": "The guest is on a site of N, 0.18 Å from its centre. Empty or shared site: C (2.8 Å from the guest). An atom of N (3.0 Å from the guest) stands on a site of C. An atom of C (2.1 Å from the guest) lies off the sites, 1.3 Å from an atom of C. An atom of C (3.2 Å from the guest) lies off the sites, 1.3 Å from an atom of C.", "guest's nearest atoms' distances, Å": {"C": [2.15], "Ti": [2.38, 2.38, 2.39, 2.46, 2.46, 2.47]}, "guest's Bader charge, e": -1.06, "guest's Bader volume, Å³": 18.0, "guest's moment, μB": 0.0, "relaxation volume, Å³": 26.1, "atoms around the guest (x y z from it, Å)": "C -1.76 -0.02 1.24; Ti 0.20 0.00 2.37; Ti 0.15 -2.37 -0.17; Ti 0.16 2.38 -0.17; Ti -2.40 0.01 -0.52; Ti 0.16 0.00 -2.46; Ti 2.47 0.00 -0.12; C -2.03 2.18 -0.20; N 0.14 2.15 2.08; N 0.14 -2.15 2.08; N -2.04 -2.22 -0.21; C 2.29 0.00 2.05; C 2.28 -2.16 -0.12; C 2.29 2.15 -0.11; C 0.14 -2.16 -2.29; C 0.14 2.16 -2.29; N -2.00 -0.01 -2.44; C -1.95 0.01 2.52; N 2.29 0.00 -2.28"}, "the highest saddle, in r²SCAN": {"on a hop in which": "the guest moves 1.37 Å", "guest's nearest atoms' distances, Å": {"N": [1.92], "C": [1.93, 2.43, 2.43], "Ti": [2.12, 2.32]}, "guest's Bader charge, e": -0.21, "guest's Bader volume, Å³": 14.5, "guest's moment, μB": 0.0, "relaxation volume, Å³": 27.0, "atoms around the guest (x y z from it, Å)": "N 0.00 1.63 -1.03; C 0.00 -0.94 1.68; Ti 0.00 -1.54 -1.45; Ti 0.00 1.53 1.74; C -2.09 -0.91 -0.85; C 2.09 -0.91 -0.85; Ti -2.13 1.34 -0.84; Ti 2.13 1.34 -0.84; Ti -2.12 -0.86 1.40; Ti 2.12 -0.86 1.40; N -2.13 1.35 1.45; N 2.13 1.35 1.45; N 0.00 -0.82 -3.17; Ti 0.00 1.34 -3.02; N 0.00 -3.25 -0.74; Ti 0.00 -3.03 1.44"}, "path": {"about": "Energies here are r²SCAN's with the quicker settings, over form A, which is the lowest with the final ones. These hops can be repeated without end, and each round advances the guest by 2.14 Å along [1 0 0] on average.", "forms": {"A": {"energy, eV": 0.0, "form": "The guest is on a site of N, 0.18 Å from its centre. Empty or shared site: C (2.8 Å from the guest). An atom of N (3.0 Å from the guest) stands on a site of C. An atom of C (2.1 Å from the guest) lies off the sites, 1.3 Å from an atom of C. An atom of C (3.2 Å from the guest) lies off the sites, 1.3 Å from an atom of C."}, "B": {"energy, eV": 1.03, "form": "The guest lies off the sites, 1.37 Å from the nearest. Empty or shared site: Ti (1.4 Å from the guest). An atom of Ti (2.2 Å from the guest) lies off the sites, 1.88 Å from an atom of N."}}, "hops": [{"from": "B", "to": "B", "in which": "the guest moves 1.37 Å", "top, eV": 1.46}, {"from": "B", "to": "B", "in which": "the guest moves 0.97 Å", "top, eV": 1.15}]}, "run_times": ["r²SCAN relaxation of the perfect supercell, in our DFT code (128 atoms): 63 s on 16 vCPUs (AMD EPYC).", "r²SCAN single points at the full cutoff, on the fine mesh with a search for lower electronic states, and on the coarse mesh, in our DFT code, 5 runs (128 to 129 atoms): 46 to 69 s each on one H100.", "single points in PBEsol, RPBE, optB86b-vdW, in our DFT code, 2 runs (128 to 129 atoms): 10 to 36 s each on one H100.", "relaxations of a reference crystal or molecule in each functional, in our DFT code, 10 runs (1 to 8 atoms): 7 to 167 s each on 8 vCPUs (AMD EPYC).", "a search for forms and paths with the learned potential PET-OMat-S 1.0, which only proposes structures, 2 runs (129 atoms): 2,428 to 2,698 s each on 8 vCPUs (AMD EPYC, Intel Xeon).", "a stretch of the search for the lowest path, which is many r²SCAN relaxations and elastic bands, in our DFT code (129 atoms): 817 s on one H100."]}